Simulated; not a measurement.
{"formula": "HfAt2O7", "space_group": "Cmcm", "property": "band gap", "method": {"name": "HSE06, without phonons or spin–orbit coupling, but for the values that name the coupling", "program": "dft", "known_error": "We have no test against measurement on compounds of Po or At, and in our tests on 56 of Tl, Pb or Bi, HSE06 without spin–orbit coupling missed the measured gap by 0.5 eV on average, and was usually too wide."}, "notes": ["HSE06's band edges were sought on its k-mesh, at points where the ground state's bands lie at or near their edges, and where its own levels pointed to a narrower gap. So a place that symmetry doesn't fix is usually taken from those bands, and is only rough.", "The change that spin–orbit coupling makes to the gap is from HSE06 made self-consistent with it.", "In our tests on 16 gaps under 4 eV, HSE06 with the coupling was 0.2 eV narrower than measured on average, and it can be 1 eV narrower in an ionic crystal.", "Coordinates of k are in the reciprocal axes of the conventional cell.", "The remaining notes are on the crystal's structure and ground state.", "Nearly all the compounds of At from which the hull is built are copies of like elements' compounds, so a missing competing phase is likelier than usual.", "Spin–orbit coupling, left out unless a result names it, is strong in At. In our r²SCAN tests it raised four astatides' formation energies by 0.2 eV per At atom, lowered KAtF₄'s by as much, and narrowed the astatides' gaps by up to 0.9 eV."], "values": {"band_gap_eV": 4.0, "gap_type": "indirect, but nearly direct", "valence_top_at": "Γ", "conduction_bottom_at": "near k = (0, 0, 0.25)", "least_direct_gap_eV": 4.01, "least_direct_gap_at": "near k = (0, 0, 0.25)", "band_gap_with_spin_orbit_eV": 3.03, "gap_type_with_spin_orbit": "indirect", "least_direct_gap_with_spin_orbit_eV": 3.14}, "structure": {"cell": {"a": 10.647, "b": 7.989, "c": 7.452}, "sites": [["Hf", "4a", 0, 0, 0], ["At", "8g", 0.2408, 0.2619, 0.25], ["O", "4c", 0, 0.0954, 0.25], ["O", "8g", 0.1906, 0.5337, 0.25], ["O", "16h", 0.1397, 0.1787, 0.5543]], "relaxed_in": "r²SCAN", "starting_structure": "a guess, made by putting other elements into another crystal's structure, with its cell estimated from like compounds, by learned potentials and a fit to DFT's volumes"}, "ground_state": {"method": "r²SCAN", "program": "dft", "energy_above_hull_meV_per_atom": 23, "band_gap_eV": 3.3, "band_gap_with_spin_orbit_eV": 2.39, "magnetic_order": "none"}, "notes_on_the_results": {"notes": ["At their nearest, the two edges' k-points lie 0.21 Å⁻¹ apart."]}, "run_times": {"this_property": ["HSE06 single point with band energies, 2 runs (20 atoms, 3×3×3 k-mesh): 25 s (bands at 6 k-points) and 27 s (bands at 2 k-points) on 16 vCPUs (AMD EPYC).", "HSE06+SOC single point with band energies (20 atoms, 3×3×3 k-mesh, bands at 2 k-points): 5.8 min on 16 vCPUs (AMD EPYC).", "Together these used 1.8 vCPU-hours."]}}